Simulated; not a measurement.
{"series": "Wet etching by F⁻, with 3 further water molecules: Hf(OH)₃ bound to a metal through O", "what_changes": "the group that leaves", "about": "These values are gathered from the members' own records, and the series may have further members that aren't given here. A pair of members is compared in the methods that have both. The methods disagree on it if two put it in opposite orders, each by more than any stated margin, and it's otherwise too close to tell if one is within that margin. Signs are counted likewise. A percentage is null where the mean size is within the margin. Agreement between methods doesn't show that they're right.", "quantities": [{"quantity": "the free-energy barrier at 25 °C, in kJ/mol, as the largest rise from the separate reactants, their complex or an intermediate", "methods_and_checks": ["Each cluster is a free molecule, whose name gives the bond that breaks after a dash, or as atoms 1 and 2 of its SMILES, and one step's rate isn't a film's etch rate. The functionals' values are def2-TZVPD single points by PySCF 2.15.1, in SMD water unless another continuum is named, on B3LYP-D4's structures, which a learned potential proposed, and with B3LYP-D4's vibrations. Any CCSD(T) is Psi4 1.11's DLPNO, with MP2's correction to the basis limit and ωB97M-V's solvation. The separate reactants are the cluster alone, and the etchant with its waters, each at 1 mol/L but for water, which is pure. Every method's barrier is along the path whose top is the lowest found by ωB97M-V, though it may start from a minimum beside that path, and every method's highest free energy is on that same path, which needn't be the lowest by the other methods. These calculations missed their check against measurements. ωB97M-V's barriers are 13 kJ/mol (17%) off on average for molecules in water, and order 49 of 53 clearly different pairs rightly, but its differences are about as far off as the measured ones are large. Against films' etch rates it's 27 kJ/mol (30%) off for Si, Ge and their compounds, and 44 (54%) too low for metals' oxides. It orders only 24 of 35 clear pairs of films rightly, and wrongly makes nitride faster than silica in dilute HF, and Ge slower than Si in H₂O₂.", "A metal starts with at most four neighbours here, fewer than it has in many solids, and so may react far more easily than its film. Its levels include its uptake of water, which is taken to be fast, so they aren't like for like with a nonmetal's. It can take up only the case's own few waters, which it shares with any second metal, so it may still have too few."], "members": [{"member": "Hf(OH)₃–OHf(OH)₃", "note": "Binding first.", "ωB97M-V": 58.9, "PBE0-D3(BJ)": 52.9, "r²SCAN-D4": 53.7, "LC-ωPBE-D3(BJ)": 59.5, "ωB97M-V in C-PCM": 65.1}, {"member": "Hf(OH)₃–OZr(OH)₃", "note": "Binding first.", "ωB97M-V": 56.7, "PBE0-D3(BJ)": 50.1, "r²SCAN-D4": 51.0, "LC-ωPBE-D3(BJ)": 57.5, "ωB97M-V in C-PCM": 63.0}, {"member": "Hf(OH)₃–OTi(OH)₃", "note": "Binding first.", "ωB97M-V": 60.6, "r²SCAN-D4": 57.9, "LC-ωPBE-D3(BJ)": 61.5, "ωB97M-V in C-PCM": 66.1}, {"member": "Hf(OH)₃–OAl(OH)₂(H₂O)", "note": "Binding first.", "ωB97M-V": 49.4, "PBE0-D3(BJ)": 53.0, "r²SCAN-D4": 45.1, "LC-ωPBE-D3(BJ)": 54.1, "ωB97M-V in C-PCM": 51.1}, {"member": "Hf(OH)₃–OY(OH)₂(H₂O)", "note": "Binding first.", "ωB97M-V": 52.8, "PBE0-D3(BJ)": 42.2, "r²SCAN-D4": 46.1, "LC-ωPBE-D3(BJ)": 50.4, "ωB97M-V in C-PCM": 50.1}]}, {"quantity": "the path's highest free energy above the separate reactants at 25 °C, in kJ/mol", "methods_and_checks": ["Each cluster is a free molecule, whose name gives the bond that breaks after a dash, or as atoms 1 and 2 of its SMILES, and one step's rate isn't a film's etch rate. The functionals' values are def2-TZVPD single points by PySCF 2.15.1, in SMD water unless another continuum is named, on B3LYP-D4's structures, which a learned potential proposed, and with B3LYP-D4's vibrations. Any CCSD(T) is Psi4 1.11's DLPNO, with MP2's correction to the basis limit and ωB97M-V's solvation. The separate reactants are the cluster alone, and the etchant with its waters, each at 1 mol/L but for water, which is pure. Every method's barrier is along the path whose top is the lowest found by ωB97M-V, though it may start from a minimum beside that path, and every method's highest free energy is on that same path, which needn't be the lowest by the other methods. These calculations missed their check against measurements. ωB97M-V's barriers are 13 kJ/mol (17%) off on average for molecules in water, and order 49 of 53 clearly different pairs rightly, but its differences are about as far off as the measured ones are large. Against films' etch rates it's 27 kJ/mol (30%) off for Si, Ge and their compounds, and 44 (54%) too low for metals' oxides. It orders only 24 of 35 clear pairs of films rightly, and wrongly makes nitride faster than silica in dilute HF, and Ge slower than Si in H₂O₂.", "A metal starts with at most four neighbours here, fewer than it has in many solids, and so may react far more easily than its film. Its levels include its uptake of water, which is taken to be fast, so they aren't like for like with a nonmetal's. It can take up only the case's own few waters, which it shares with any second metal, so it may still have too few."], "members": [{"member": "Hf(OH)₃–OHf(OH)₃", "ωB97M-V": -59.9, "PBE0-D3(BJ)": -35.4, "r²SCAN-D4": -56.5, "LC-ωPBE-D3(BJ)": -55.0, "ωB97M-V in C-PCM": -110.7}, {"member": "Hf(OH)₃–OZr(OH)₃", "ωB97M-V": -39.0, "PBE0-D3(BJ)": -13.5, "r²SCAN-D4": -38.1, "LC-ωPBE-D3(BJ)": -30.3, "ωB97M-V in C-PCM": -85.8}, {"member": "Hf(OH)₃–OTi(OH)₃", "ωB97M-V": -16.0, "PBE0-D3(BJ)": 7.7, "r²SCAN-D4": -18.4, "LC-ωPBE-D3(BJ)": -3.5, "ωB97M-V in C-PCM": -53.7}, {"member": "Hf(OH)₃–OAl(OH)₂(H₂O)", "ωB97M-V": -31.4, "PBE0-D3(BJ)": -14.8, "r²SCAN-D4": -34.1, "LC-ωPBE-D3(BJ)": -21.7, "ωB97M-V in C-PCM": -66.7}, {"member": "Hf(OH)₃–OY(OH)₂(H₂O)", "ωB97M-V": -54.7, "PBE0-D3(BJ)": -29.2, "r²SCAN-D4": -52.0, "LC-ωPBE-D3(BJ)": -43.0, "ωB97M-V in C-PCM": -101.7}], "agreement": {"margin": 4.0, "all methods": {"on_each_member's_sign": {"agree": 4, "disagree": 1}, "on_each_pair's_order": {"agree": 9, "disagree": 0, "too_close_to_tell": 1}}, "PBE0-D3(BJ) against ωB97M-V": {"on_each_member's_sign": {"agree": 4, "disagree": 1}, "on_each_pair's_order": {"agree": 9, "disagree": 0, "too_close_to_tell": 1}, "mean_difference": 23.2, "mean_absolute_difference_as_percent_of_the_mean_size": 57.6, "mean_absolute_difference_in_changes_between_members_as_percent_of_their_mean_size": 17.6}, "r²SCAN-D4 against ωB97M-V": {"on_each_member's_sign": {"agree": 5, "disagree": 0}, "on_each_pair's_order": {"agree": 9, "disagree": 0, "too_close_to_tell": 1}, "mean_difference": 0.38, "mean_absolute_difference_as_percent_of_the_mean_size": 6.0, "mean_absolute_difference_in_changes_between_members_as_percent_of_their_mean_size": 15.6}, "LC-ωPBE-D3(BJ) against ωB97M-V": {"on_each_member's_sign": {"agree": 4, "disagree": 0, "too_close_to_tell": 1}, "on_each_pair's_order": {"agree": 10, "disagree": 0}, "mean_difference": 9.5, "mean_absolute_difference_as_percent_of_the_mean_size": 23.6, "mean_absolute_difference_in_changes_between_members_as_percent_of_their_mean_size": 16.4}, "ωB97M-V in C-PCM against ωB97M-V": {"on_each_member's_sign": {"agree": 5, "disagree": 0}, "on_each_pair's_order": {"agree": 10, "disagree": 0}, "mean_difference": -43.5, "mean_absolute_difference_as_percent_of_the_mean_size": 108.3, "mean_absolute_difference_in_changes_between_members_as_percent_of_their_mean_size": 36.3}}}]}